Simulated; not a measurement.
{"series": "Paramagnetic pairs with Ti on a site of Si in 4H-SiC, at the charge -1", "what_changes": "its partner (a small v is a vacancy)", "about": "These values are gathered from the members' own records, and the series may have further members that aren't given here. A pair of members is compared in the methods that have both. The methods disagree on it if two put it in opposite orders, each by more than any stated margin, and it's otherwise too close to tell if one is within that margin. Signs are counted likewise. A percentage is null where the mean size is within the margin. Agreement between methods doesn't show that they're right.", "quantities": [{"quantity": "the principal hyperfine coupling of ¹³C, for the shell and along the axis where it's largest in HSE06, in MHz", "methods_and_checks": ["These are calculated by DFT in VASP, in HSE06, a dielectric-dependent PBE0, r²SCAN and PBEsol, all at HSE06's static structure, with no spin–orbit coupling. Even in the hybrids, a small isotropic part can be off by tens of per cent or more for that reason, as each record's tests on radicals show. Each cell has one k-point. For the same spin density a coupling goes as 1/S. Against measured couplings, HSE06's median error in size was 7% for nuclei other than transition-metal guests' own, which passed our check, and 39% for those, which missed it: d³ and d⁵ ions were too small, and the d⁷ and d⁸ ions of Co, Ni and Cu too large."], "members": [{"member": "Be_Si, S = 1/2", "note": "on the hexagonal site of Si and the quasi-cubic site of Si", "HSE06": 175.0, "DD-PBE0": 160.0, "r²SCAN": 210.0, "PBEsol": 125.0}, {"member": "C_Si, S = 1/2", "note": "on the quasi-cubic site of Si and the quasi-cubic site of Si; the PAW file's error in its metal's a is large", "HSE06": 61.0, "DD-PBE0": 82.2, "r²SCAN": 112.0}, {"member": "C_i, S = 1/2", "note": "on the quasi-cubic site of Si; the PAW file's error in its metal's a is large", "HSE06": 136.0, "r²SCAN": 180.0, "PBEsol": 98.7}, {"member": "Cl_C, S = 1", "note": "on the quasi-cubic site of C and the quasi-cubic site of Si; the PAW file's error in its metal's a is large", "HSE06": -8.87, "DD-PBE0": -8.33, "r²SCAN": -7.04, "PBEsol": -7.01}, {"member": "Mg_Si, S = 1/2", "note": "on the quasi-cubic site of Si and the quasi-cubic site of Si; the PAW file's error in its metal's a is large", "HSE06": 153.0, "DD-PBE0": 137.0, "r²SCAN": 181.0, "PBEsol": 99.4}, {"member": "O_C, S = 1/2", "note": "on the hexagonal site of C and the quasi-cubic site of Si; the PAW file's error in its metal's a is large", "HSE06": -12.8, "DD-PBE0": -12.2, "r²SCAN": -9.25, "PBEsol": -10.6}, {"member": "O_i, S = 1/2", "note": "on the quasi-cubic site of Si; its one k-point may be rough; the PAW file's error in its metal's a is large; never the lowest charge", "HSE06": 26.4, "DD-PBE0": 26.8, "r²SCAN": 27.6, "PBEsol": 24.6}, {"member": "Si_C, S = 1/2", "note": "on the quasi-cubic site of C and the quasi-cubic site of Si; the PAW file's error in its metal's a is large. In PBEsol this coupling differs between the one k-point and a mesh by 22% of the larger.", "HSE06": 22.7, "DD-PBE0": 27.1, "r²SCAN": 30.9, "PBEsol": 38.0}, {"member": "v_C, S = 1/2", "note": "on the hexagonal site of C and the quasi-cubic site of Si; the PAW file's error in its metal's a is large", "HSE06": 59.1, "DD-PBE0": 57.5, "r²SCAN": 65.0, "PBEsol": 53.8}]}, {"quantity": "the principal hyperfine coupling of ²⁹Si, for the shell and along the axis where it's largest in HSE06, in MHz", "methods_and_checks": ["These are calculated by DFT in VASP, in HSE06, a dielectric-dependent PBE0, r²SCAN and PBEsol, all at HSE06's static structure, with no spin–orbit coupling. Even in the hybrids, a small isotropic part can be off by tens of per cent or more for that reason, as each record's tests on radicals show. Each cell has one k-point. For the same spin density a coupling goes as 1/S. Against measured couplings, HSE06's median error in size was 7% for nuclei other than transition-metal guests' own, which passed our check, and 39% for those, which missed it: d³ and d⁵ ions were too small, and the d⁷ and d⁸ ions of Co, Ni and Cu too large."], "members": [{"member": "Be_Si, S = 1/2", "note": "on the hexagonal site of Si and the quasi-cubic site of Si. In PBEsol this coupling differs between the one k-point and a mesh by 12% of the larger.", "HSE06": 29.2, "DD-PBE0": 25.8, "r²SCAN": 27.3, "PBEsol": 18.3}, {"member": "C_Si, S = 1/2", "note": "on the quasi-cubic site of Si and the quasi-cubic site of Si; the PAW file's error in its metal's a is large", "HSE06": -43.5, "DD-PBE0": -44.8, "r²SCAN": -43.7, "PBEsol": -41.5}, {"member": "C_i, S = 1/2", "note": "on the quasi-cubic site of Si; the PAW file's error in its metal's a is large", "HSE06": -159.0, "DD-PBE0": -156.0, "r²SCAN": -160.0, "PBEsol": -147.0}, {"member": "Cl_C, S = 1", "note": "on the quasi-cubic site of C and the quasi-cubic site of Si; the PAW file's error in its metal's a is large. In PBEsol this coupling differs between the one k-point and a mesh by 14% of the larger.", "HSE06": -19.6, "DD-PBE0": -22.5, "r²SCAN": -27.3, "PBEsol": -25.7}, {"member": "Mg_Si, S = 1/2", "note": "on the quasi-cubic site of Si and the quasi-cubic site of Si; the PAW file's error in its metal's a is large", "HSE06": 31.7, "DD-PBE0": 27.6, "r²SCAN": 28.6, "PBEsol": 18.3}, {"member": "O_C, S = 1/2", "note": "on the hexagonal site of C and the quasi-cubic site of Si; the PAW file's error in its metal's a is large", "HSE06": 84.3, "DD-PBE0": 78.7, "r²SCAN": 108.0, "PBEsol": 54.1}, {"member": "O_i, S = 1/2", "note": "on the quasi-cubic site of Si; its one k-point may be rough; the PAW file's error in its metal's a is large; never the lowest charge. In PBEsol this coupling differs between the one k-point and a mesh by 61% of the larger.", "HSE06": -12.6, "DD-PBE0": -14.8, "r²SCAN": -15.9, "PBEsol": -18.9}, {"member": "Si_C, S = 1/2", "note": "on the quasi-cubic site of C and the quasi-cubic site of Si; the PAW file's error in its metal's a is large", "HSE06": 28.9, "DD-PBE0": 24.8, "r²SCAN": 24.8, "PBEsol": 16.8}, {"member": "v_C, S = 1/2", "note": "on the hexagonal site of C and the quasi-cubic site of Si; the PAW file's error in its metal's a is large", "HSE06": -189.0, "DD-PBE0": -185.0, "r²SCAN": -211.0, "PBEsol": -173.0}], "agreement": {"margin": 1.0, "all methods": {"on_each_member's_sign": {"agree": 9, "disagree": 0}, "on_each_pair's_order": {"agree": 34, "disagree": 0, "too_close_to_tell": 2}}, "DD-PBE0 against HSE06": {"on_each_member's_sign": {"agree": 9, "disagree": 0}, "on_each_pair's_order": {"agree": 35, "disagree": 0, "too_close_to_tell": 1}, "mean_difference": -1.84, "mean_absolute_difference_as_percent_of_the_mean_size": 5.1, "mean_absolute_difference_in_changes_between_members_as_percent_of_their_mean_size": 3.6}, "r²SCAN against HSE06": {"on_each_member's_sign": {"agree": 9, "disagree": 0}, "on_each_pair's_order": {"agree": 35, "disagree": 0, "too_close_to_tell": 1}, "mean_difference": -2.18, "mean_absolute_difference_as_percent_of_the_mean_size": 11.2, "mean_absolute_difference_in_changes_between_members_as_percent_of_their_mean_size": 11.5}, "PBEsol against HSE06": {"on_each_member's_sign": {"agree": 9, "disagree": 0}, "on_each_pair's_order": {"agree": 34, "disagree": 0, "too_close_to_tell": 2}, "mean_difference": -5.44, "mean_absolute_difference_as_percent_of_the_mean_size": 18.2, "mean_absolute_difference_in_changes_between_members_as_percent_of_their_mean_size": 15.8}}}]}